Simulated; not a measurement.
{"formula": "RbLaSiSe4", "space_group": "P2_1", "property": "effective masses", "method": {"name": "r²SCAN+rVV10 without spin–orbit coupling or phonons, as the bare bands' conductivity masses, averaged over each edge's carriers at 300 K", "program": "The DFT code and BoltzTraP2 26.3.1", "known_error": "In our tests against HSE06 with spin–orbit coupling, r²SCAN's mean masses were 8% off for the electrons of 12 semiconductors and 13% off for the holes of nine, which were mostly too light."}, "notes": ["A carrier's mass is the harmonic mean over directions.", "The distance to the next band is the least at one k-point, among the states within 0.1 eV of the edge.", "Coordinates of k are in the reciprocal axes of the conventional cell.", "The remaining notes are on the crystal's structure and ground state.", "The gap in r²SCAN+rVV10 is typically 20 to 30% too narrow, by our tests."], "values": {"electron_mass_mₑ": 1.3, "electron_masses_by_direction_mₑ": {"along b": 0.73, "along a": 1.2, "normal to the ab plane": 8.5}, "electron_density_of_states_mass_mₑ": 2.2, "effective_density_of_conduction_states_at_300_K_per_cm3": 8.4e+19, "conduction_bottom_at": "near k = (0.42, 0, −0.2)", "distance_to_the_next_conduction_band_eV": 0.28, "hole_mass_mₑ": 0.73, "hole_masses_by_direction_mₑ": {"along b": 0.26, "at 5° from a": 4.8, "at 5° from the normal to the ab plane": 25}, "hole_density_of_states_mass_mₑ": 2.0, "effective_density_of_valence_states_at_300_K_per_cm3": 7.2e+19, "valence_top_at": "Γ", "distance_to_the_next_valence_band_eV": 0.12}, "structure": {"cell": {"a": 6.783, "b": 7.007, "c": 9.289, "beta": 108.8}, "sites": [["Rb", "2a", 0.2304, 0, 0.4334], ["La", "2a", 0.2683, 0.0149, 0.9493], ["Si", "2a", 0.2937, 0.4872, 0.1841], ["Se", "2a", 0.1005, 0.4889, 0.34], ["Se", "2a", 0.0989, 0.4524, 0.9349], ["Se", "2a", 0.4708, 0.745, 0.7694], ["Se", "2a", 0.4945, 0.7539, 0.2188]], "relaxed_in": "r²SCAN+rVV10", "starting_structure": "a guess, made by putting other elements into another crystal's structure, and relaxing or resizing it with learned potentials"}, "ground_state": {"method": "r²SCAN+rVV10", "program": "dft", "energy_above_hull_meV_per_atom": 0, "magnetic_order": "none"}, "run_times": {"this_property": ["r²SCAN+rVV10 single point with band energies, 6 runs (14 atoms, 24 k-points): from 17 s (bands at 254 k-points) to 79 s (bands at 320 k-points) on 16 vCPUs, summing to 3.8 min.", "r²SCAN+rVV10 single point with band energies (14 atoms, 24 k-points, bands at 1 k-point): 21 s on 4 vCPUs (Intel Xeon).", "BoltzTraP2, band interpolation and Boltzmann transport (14 atoms, 7 bands, 559 irreducible k-points): 31 s on 4 vCPUs (AMD EPYC).", "Together these used 65 vCPU-minutes."]}}